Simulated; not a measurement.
{"series": "Adsorption of compounds of Nb on hydroxylated α-Al₂O₃(0001), with 15.3 bridging OH per nm²", "what_changes": "the ligands", "about": "These values are gathered from the members' own records, and the series may have further members that aren't given here. A pair of members is compared in the methods that have both. The methods disagree on it if two put it in opposite orders, each by more than any stated margin, and it's otherwise too close to tell if one is within that margin. Signs are counted likewise. A percentage is null where the mean size is within the margin. Agreement between methods doesn't show that they're right.", "quantities": [{"quantity": "adsorption energy, in eV", "methods_and_checks": ["Plane-wave PAW DFT, with one adsorbate in a periodic slab's cell. A learned potential proposed the poses, r²SCAN+rVV10 relaxed the best, and the other functionals took its lowest structure, which they relaxed again on metals and left as it was elsewhere, so another form may be lower in them. Each value is for the lowest structure found in which the adsorbate stays whole, counted from the clean slab and the free adsorbate, and is negative for binding. A member that reacted in every start, or in effect in its lowest structure, is missing. Reactions weren't searched for and no barrier was calculated, so a member with no remark on a lower product may be only metastable too. Members can also differ in their cell, as each one's coverage shows, and unlike surfaces in their slab's thickness and in how fully they're ended."], "members": [{"member": "NbF5", "note": "0.7 per nm²; Nb bonded to the surface's O at 2.12 Å, hydrogen-bonded, with 1 Al–O bond of the slab opened; counted from the monomer, though its vapour can be largely dimers; its class is unchecked against measurements", "r²SCAN+rVV10": -1.82, "rev-vdW-DF2": -1.57, "RPBE-D3": -1.46, "HSE06-D3": -1.82, "ωB97M-V": -1.82}, {"member": "NbCl5", "note": "0.7 per nm²; Nb bonded to the surface's O at 1.84 Å, hydrogen-bonded, with 1 Al–O and 1 O–H bonds of the slab opened; its class is unchecked against measurements", "r²SCAN+rVV10": -1.6, "rev-vdW-DF2": -1.5, "RPBE-D3": -1.48, "HSE06-D3": -1.85, "ωB97M-V": -1.63}, {"member": "Nb(OEt)5", "note": "0.7 per nm²; Nb bonded to the surface's O at 2.23 Å, hydrogen-bonded; counted from the monomer, though its vapour can be largely dimers; its class is unchecked against measurements", "r²SCAN+rVV10": -1.97, "rev-vdW-DF2": -1.74, "RPBE-D3": -1.78, "HSE06-D3": -2.07, "ωB97M-V": -2.06}, {"member": "Nb(NMe2)5", "note": "0.7 per nm²; no bond to the surface; its class is unchecked against measurements", "r²SCAN+rVV10": -0.9, "rev-vdW-DF2": -0.75, "RPBE-D3": -0.94, "HSE06-D3": -1.02, "ωB97M-V": -0.98}, {"member": "Nb(NtBu)(NEt2)3", "note": "0.7 per nm²; no bond to the surface; its class is unchecked against measurements", "r²SCAN+rVV10": -1.23, "rev-vdW-DF2": -1.01, "RPBE-D3": -1.29, "HSE06-D3": -1.37, "ωB97M-V": -1.38}], "agreement": {"margin": 0.05, "all methods": {"on_each_member's_sign": {"agree": 5, "disagree": 0}, "on_each_pair's_order": {"agree": 9, "disagree": 0, "too_close_to_tell": 1}}, "rev-vdW-DF2 against r²SCAN+rVV10": {"on_each_member's_sign": {"agree": 5, "disagree": 0}, "on_each_pair's_order": {"agree": 10, "disagree": 0}, "mean_difference": 0.19, "mean_absolute_difference_as_percent_of_the_mean_size": 12.6, "mean_absolute_difference_in_changes_between_members_as_percent_of_their_mean_size": 13.9}, "RPBE-D3 against r²SCAN+rVV10": {"on_each_member's_sign": {"agree": 5, "disagree": 0}, "on_each_pair's_order": {"agree": 9, "disagree": 0, "too_close_to_tell": 1}, "mean_difference": 0.114, "mean_absolute_difference_as_percent_of_the_mean_size": 10.2, "mean_absolute_difference_in_changes_between_members_as_percent_of_their_mean_size": 39.2}, "HSE06-D3 against r²SCAN+rVV10": {"on_each_member's_sign": {"agree": 5, "disagree": 0}, "on_each_pair's_order": {"agree": 9, "disagree": 0, "too_close_to_tell": 1}, "mean_difference": -0.122, "mean_absolute_difference_as_percent_of_the_mean_size": 8.1, "mean_absolute_difference_in_changes_between_members_as_percent_of_their_mean_size": 19.8}, "ωB97M-V against r²SCAN+rVV10": {"on_each_member's_sign": {"agree": 5, "disagree": 0}, "on_each_pair's_order": {"agree": 10, "disagree": 0}, "mean_difference": -0.07, "mean_absolute_difference_as_percent_of_the_mean_size": 4.7, "mean_absolute_difference_in_changes_between_members_as_percent_of_their_mean_size": 13.2}}}]}